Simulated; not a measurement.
{"reaction": "WH2Cp2 + SiH2Cl2 → WH(SiHCl2)Cp2 + H2", "what": "Silylation in the gas: the SiHCl2 of SiH2Cl2 takes the place of H on W, and that leaves with its H.", "abbreviations": {"Cp": "cyclopentadienyl, C5H5"}, "about": "One reaction of two uncharged molecules in the gas. The first is a precursor for atomic layer or chemical vapour deposition, a fragment of one or the product of its earlier exchanges, and the other a co-reactant, etchant, by-product or radical that it may meet. Such reactions run where doses overlap, and are only analogues of those on a surface. The reaction was listed by rule, so the same pair may react faster in another way, and its molecules may never have been made. Each is taken as a monomer, though some, such as BH3 and many of Al's, dimerise. Formulas show which atoms are joined, and no multiple bonds.", "method": {"program": "PySCF 2.15.1, in Gaussian basis sets with density fitting. Elements beyond Kr have scalar-relativistic core potentials, and lighter ones no relativity.", "search": "The learned potential OrbMol-v2 searched each molecule's shapes, conformers and spins. It sought the path from random guesses with the bonds half made, and by drawing the free molecules together, and followed each saddle down on both sides. Isomers of one complex are taken to interconvert freely.", "structures": "The lowest few forms of each molecule and the lowest path's saddles were relaxed in ωB97X-D3(BJ), in def2-TZVP with def2-SVP on C and H. So were that path's intermediates, and the reactants' complex and the deepest one where the potential binds them by over 34 kJ/mol, in one whole spin. That functional also gave the harmonic vibrations (by finite differences), the dipoles, the Mayer bond orders and the Hirshfeld charges, whose free atoms are spherical, spin-restricted Hartree–Fock ones.", "energies": "Single points on those structures in def2-TZVPD, with no counterpoise correction. ωB97M-V is the main method, and each molecule has the spin that is lowest in it. Open shells are unrestricted, and so is a singlet saddle, pair's complex or molecule with a partly filled d shell, where ωB97X-D3(BJ) finds that lower. Those states were tested for stability only in that functional, from which the others start. The d⁰ molecules of Cr, Ru and Os were tested too, unless a doubt says otherwise, but are taken as open shells only where all four functionals prefer that by 8 kJ/mol or more, since exact exchange favours it. Other singlet molecules are restricted and untested. r²SCAN has no exact exchange, and usually puts barriers too low. Spin–orbit coupling is left out, but for the levels of free O, OH and halogen atoms, which are from separate first-order PBE0 runs in our DFT code.", "thermal_terms": "Ideal gases at 1 bar, of rigid rotors with unscaled harmonic vibrations, each in one conformer. The entropy of modes under about 100 cm⁻¹ is damped by Grimme's formula. All the methods share these terms.", "rates": "Transition-state theory from the free reactants over each saddle, with Eckart's tunnelling. That is in series with their meeting, as hard spheres 5 Å across, and with the products' parting, by detailed balance with such a meeting (or for a single product, with its falling apart at kT/h). They're forward rates, in the limit of high pressure, with any complex in a steady state. An error of 10 kJ/mol changes one eightfold at 300 °C. The shared entropies' error can be tenfold too, and isn't in the spread."}, "known_errors": ["Against measurements on small molecules, ωB97M-V missed three of our five marks. Its reaction enthalpies are off by 7 kJ/mol on average (8%) in 27 cases with no transition metal, which passed, and by 20 (24%) in 14 with one, which missed. Its 16 rates of abstraction are off threefold on average, which passed. Its 12 other rates are off twentyfold, and their changes between like cases by 106%, which missed. The worst are its only two of transition metals: Ti(NMe2)4 with NH3 is ten million times too slow, for no known reason, and Fe(CO)4 with H2, which changes spin, 20,000 times too fast. Its 20 activation energies are off by 7 kJ/mol (42%), which missed. In that order CCSD(T), which lacks that Ti case, is off by 6%, 16%, elevenfold, eightfold and 21%. Four more cases have no calculated rate. Nearly all the rates are of silanes and germanes, and none is of Mo, W, Ru, Rh or Ir, nor of an exchange between centres, a silylation, an addition to an oxo or a transfer of O.", "In 47 random cases with a rate, most of them small, a separate search from other random starts gave one over ten times higher in 1 (2%), by 300,000 times, and over ten times lower in 2.", "DFT refines only the potential's lowest saddle for a stage, unless that fails. "], "molecules": {"WH2Cp2": {"spin": "singlet", "reacting_bonds": ["W–H 1.70 Å, order 0.90"], "charges_e": ["W +0.17"], "dipole_D": 1.55, "symmetry_number": 2}, "SiH2Cl2": {"spin": "singlet", "reacting_bonds": ["H–Si 1.47 Å, order 0.94"], "dipole_D": 1.23, "symmetry_number": 2}, "WH(SiHCl2)Cp2": {"spin": "singlet", "reacting_bonds": ["W–Si 2.47 Å, order 0.95"], "charges_e": ["W +0.15"], "dipole_D": 6.13, "symmetry_number": 1}, "H2": {"spin": "singlet", "reacting_bonds": ["H–H 0.76 Å, order 1.00"], "dipole_D": 0.0, "symmetry_number": 2}}, "reaction_enthalpy_at_298_K_kJ_mol": {"ωB97M-V": -63.6, "PW6B95-D3(BJ)": -70.1, "PBE0-D3(BJ)": -66.9, "r²SCAN-D4": -56.2, "range": "13.9 kJ/mol, 22% of their mean size", "signs": "agree"}, "of_which_zero_point_kJ_mol": -12.0, "reaction_entropy_at_298_K_J_mol_K": -47.4, "ωB97M-V_reaction_free_energy_at_1_bar_kJ_mol": {"100 °C": -45.3, "200 °C": -40.2, "300 °C": -35.3, "400 °C": -30.5}, "paths": [{"whole_spin": "singlet", "tries": 256, "path": "The lowest found. A lower one may exist.", "stages": [{"imaginary_mode_cm-1": "1214i", "enthalpy_over_the_free_reactants_at_298_K_kJ_mol": {"ωB97M-V": 143.7, "PW6B95-D3(BJ)": 123.0, "PBE0-D3(BJ)": 117.2, "r²SCAN-D4": 128.0, "range": "26.5 kJ/mol, 21% of their mean size", "signs": "agree"}, "of_which_zero_point_kJ_mol": -1.7, "entropy_at_298_K_J_mol_K": -178.5, "parting": ["W–H 1.91 Å, order 0.38", "H–Si 1.69 Å, order 0.56"], "forming": ["W–Si 2.58 Å, order 0.78", "H–H 1.20 Å, order 0.26"], "other_bonds_between_the_two": ["H–Si 1.74 Å, order 0.26"], "charge_on_the_first_reactants_atoms_e": 0.49, "structure_Å": "W 0.00 0.00 0.00; C -0.04 0.32 2.31; H -0.81 -0.12 2.95; C -0.12 1.58 1.63; H -0.95 2.29 1.70; C 1.12 1.79 0.93; H 1.41 2.67 0.36; C 1.91 0.63 1.13; H 2.90 0.46 0.70; C 1.20 -0.27 1.98; H 1.55 -1.25 2.31; C 0.74 -2.11 -0.63; H 1.27 -2.76 0.06; C -0.67 -2.06 -0.82; H -1.40 -2.69 -0.31; C -0.95 -1.04 -1.79; H -1.93 -0.77 -2.17; C 0.31 -0.50 -2.24; H 0.45 0.25 -3.01; C 1.33 -1.14 -1.50; H 2.40 -0.93 -1.59; H -1.60 0.99 -0.31; H -1.51 -0.40 0.64; Cl 1.25 2.66 -2.27; Si -0.71 2.11 -1.30; H -0.72 3.37 -0.55; H -2.28 1.91 -0.69; Cl -1.66 1.92 -3.16"}]}], "rates": {"°C": [100, 200, 300, 400], "log10_rate_constant_cm3_per_molecule_and_s": {"ωB97M-V": [-35.4, -31.3, -28.5, -26.5], "PW6B95-D3(BJ)": [-32.5, -29.0, -26.6, -24.8], "PBE0-D3(BJ)": [-31.7, -28.3, -26.0, -24.4], "r²SCAN-D4": [-33.2, -29.5, -27.0, -25.2], "range": [3.7, 3.0, 2.5, 2.1]}, "ωB97M-V_log10_chance_per_collision": [-25.8, -21.7, -19.0, -17.0], "ωB97M-V_limited_at_300_°C_by": "a saddle", "ωB97M-V_tunnelling_factor_at_the_highest_saddle": [3.1, 1.9, 1.5, 1.4]}, "run_times": ["search over shapes, conformers and spins, with the learned potential OrbMol-v2, 3 runs (2 to 23 atoms): 12 to 240 s each on 4 vCPUs (AMD EPYC, Intel Xeon).", "ωB97X-D3(BJ) relaxations and vibrations, and single points in four functionals, in PySCF (23 atoms): 2,770 s on 8 vCPUs (Intel Xeon).", "ωB97X-D3(BJ) relaxations and vibrations, and single points in four functionals, in PySCF, 2 runs (2 to 5 atoms): 8 to 66 s each on 4 vCPUs (AMD EPYC).", "search over shapes, conformers and spins, with the learned potential OrbMol-v2 (26 atoms): 153 s on 16 vCPUs (Intel Xeon).", "ωB97X-D3(BJ) relaxations and vibrations, and single points in four functionals, in PySCF (26 atoms): 6,426 s on 16 vCPUs (Intel Xeon).", "search for a reaction's path, with the learned potential OrbMol-v2, 2 runs (28 atoms): 2,284 to 2,673 s each on 16 vCPUs (AMD EPYC).", "ωB97X-D3(BJ) saddle search and vibrations, and single points in four functionals, in PySCF (28 atoms): 4,979 s on 16 vCPUs (AMD EPYC)."]}